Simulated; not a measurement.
{"formula": "CsTlVS3", "space_group": "P-1", "property": "Bader charges", "method": {"name": "r²SCAN+rVV10, with Bader's analysis of the density", "program": "our DFT code", "known_error": "In our tests on over 100 crystals, our DFT code's and VASP's mean charges of an element differed by 0.01 e in the median, and by about 0.3 e at most, in perchlorates, where our DFT code's match a calculation with all the electrons."}, "notes": ["A Bader charge is not an oxidation state: in a salt it's usually smaller, and in an alloy it also counts how the atoms share the space.", "Our own script averages the atoms' charges, and gives any maximum of the density on a bond between two like atoms of a non-metal or metalloid to those atoms.", "The values leave out spin–orbit coupling.", "The remaining notes are on the crystal's structure and ground state.", "Without spin–orbit coupling, a narrow gap in r²SCAN+rVV10 of a compound of Sb, Te, Hg or Tl can be too wide as well as too narrow."], "structure": {"cell": {"a": 7.026, "b": 7.851, "c": 8.469, "alpha": 72.87, "beta": 64.9, "gamma": 57.38}, "sites": [["Cs", "2i", 0.1721, 0.4132, 0.1761], ["Tl", "2i", 0.4007, 0.8158, 0.379], ["V", "2i", 0.1086, 0.9518, 0.8292], ["S", "2i", 0.0708, 0.1656, 0.6016], ["S", "2i", 0.244, 0.0184, 0.9858], ["S", "2i", 0.3414, 0.6487, 0.7475]], "relaxed_in": "r²SCAN+rVV10", "starting_structure": "a guess, made by putting other elements into another crystal's structure, and relaxing or resizing it with learned potentials"}, "values": {"mean_charges_e": {"Cs": 0.82, "Tl": 0.62, "V": 1.49, "S": -0.98}, "mean_basin_volumes_Å3": {"Cs": 37.0, "Tl": 32.1, "V": 10.3, "S": 32.7}}, "ground_state": {"method": "r²SCAN+rVV10", "program": "our DFT code", "energy_above_hull_meV_per_atom": 12, "magnetic_order": "none"}, "run_times": {"this_property": ["Our DFT code, r²SCAN+rVV10 single point with Bader charges (12 atoms, 120 k-points): 35 s on 16 vCPUs (Intel Xeon)."]}}